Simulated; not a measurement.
{"series": "Adsorption of BCl3 on monoclinic ZrO₂(-111)", "what_changes": "how the surface is ended", "about": "These values are gathered from the members' own records, and the series may have further members that aren't given here. A pair of members is compared in the methods that have both. The methods disagree on it if two put it in opposite orders, each by more than any stated margin, and it's otherwise too close to tell if one is within that margin. Signs are counted likewise. A percentage is null where the mean size is within the margin. Agreement between methods doesn't show that they're right.", "quantities": [{"quantity": "adsorption energy, in eV", "methods_and_checks": ["Plane-wave PAW DFT, with one adsorbate in a periodic slab's cell. A learned potential proposed the poses, r²SCAN+rVV10 relaxed the best, and the other functionals took its lowest structure, which they relaxed again on metals and left as it was elsewhere, so another form may be lower in them. Each value is for the lowest structure found in which the adsorbate stays whole, counted from the clean slab and the free adsorbate, and is negative for binding. A member that reacted in every start, or in effect in its lowest structure, is missing. Reactions weren't searched for and no barrier was calculated, so a member with no remark on a lower product may be only metastable too. Members can also differ in their cell, as each one's coverage shows, and unlike surfaces in their slab's thickness and in how fully they're ended."], "members": [{"member": "bare monoclinic ZrO₂(-111)", "note": "0.8 per nm²; B bonded to the surface's O at 1.37 Å; its class is unchecked against measurements", "r²SCAN+rVV10": -2.87, "rev-vdW-DF2": -2.53, "RPBE-D3": -2.24, "HSE06-D3": -3.08, "ωB97M-V": -3.01}, {"member": "fluorinated monoclinic ZrO₂(-111), with 18.0 F per nm²", "note": "0.8 per nm²; Cl bonded to the surface's Zr at 2.67 Å, with 3 Zr–F bonds of the slab opened; counted from a metastable form of the clean slab; its class is unchecked against measurements", "r²SCAN+rVV10": -0.44, "rev-vdW-DF2": -0.12, "RPBE-D3": 0.43, "HSE06-D3": -0.45, "ωB97M-V": -0.5}, {"member": "hydroxylated monoclinic ZrO₂(-111), with 4.5 bridging OH per nm²", "note": "0.8 per nm²; B bonded to the surface's O at 1.40 Å, hydrogen-bonded, with 1 Zr–O bond of the slab opened; its class is unchecked against measurements", "r²SCAN+rVV10": -2.67, "rev-vdW-DF2": -2.3, "RPBE-D3": -2.0, "HSE06-D3": -2.87, "ωB97M-V": -2.8}, {"member": "hydroxylated monoclinic ZrO₂(-111), with 2.3 terminal OH, 2.3 bridging OH and 2.3 H₂O per nm²", "note": "0.8 per nm²; B bonded to the surface's O at 1.36 Å, hydrogen-bonded, with 1 O–H bond of the slab opened; its class is unchecked against measurements", "r²SCAN+rVV10": -2.16, "rev-vdW-DF2": -1.89, "RPBE-D3": -1.71, "HSE06-D3": -2.28, "ωB97M-V": -2.24}], "agreement": {"margin": 0.05, "all methods": {"on_each_member's_sign": {"agree": 3, "disagree": 1}, "on_each_pair's_order": {"agree": 6, "disagree": 0}}, "rev-vdW-DF2 against r²SCAN+rVV10": {"on_each_member's_sign": {"agree": 4, "disagree": 0}, "on_each_pair's_order": {"agree": 6, "disagree": 0}, "mean_difference": 0.325, "mean_absolute_difference_as_percent_of_the_mean_size": 16.0, "mean_absolute_difference_in_changes_between_members_as_percent_of_their_mean_size": 4.1}, "RPBE-D3 against r²SCAN+rVV10": {"on_each_member's_sign": {"agree": 3, "disagree": 1}, "on_each_pair's_order": {"agree": 6, "disagree": 0}, "mean_difference": 0.655, "mean_absolute_difference_as_percent_of_the_mean_size": 32.2, "mean_absolute_difference_in_changes_between_members_as_percent_of_their_mean_size": 16.7}, "HSE06-D3 against r²SCAN+rVV10": {"on_each_member's_sign": {"agree": 4, "disagree": 0}, "on_each_pair's_order": {"agree": 6, "disagree": 0}, "mean_difference": -0.135, "mean_absolute_difference_as_percent_of_the_mean_size": 6.6, "mean_absolute_difference_in_changes_between_members_as_percent_of_their_mean_size": 8.7}, "ωB97M-V against r²SCAN+rVV10": {"on_each_member's_sign": {"agree": 4, "disagree": 0}, "on_each_pair's_order": {"agree": 6, "disagree": 0}, "mean_difference": -0.102, "mean_absolute_difference_as_percent_of_the_mean_size": 5.0, "mean_absolute_difference_in_changes_between_members_as_percent_of_their_mean_size": 3.7}}}]}